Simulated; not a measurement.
{"formula": "Ta5Ga4", "space_group": "P6_3/mcm", "property": "Bader charges", "method": {"name": "r²SCAN, with Bader's analysis of the density", "program": "our DFT code", "known_error": "In our tests on over 100 crystals, our DFT code's and VASP's mean charges of an element differed by 0.01 e in the median, and by about 0.3 e at most, in perchlorates, where our DFT code's match a calculation with all the electrons."}, "notes": ["Sites are numbered by element in the order of the structure's list, and are given only where an element's atoms differ by 0.05 e or more.", "A Bader charge is not an oxidation state: in a salt it's usually smaller, and in an alloy it also counts how the atoms share the space.", "Our own script averages the atoms' charges, and gives any maximum of the density on a bond between two like atoms of a non-metal or metalloid to those atoms.", "Electrons between the atoms, as in an electride, count as an atom's unless the density has a maximum there.", "The values leave out spin–orbit coupling."], "structure": {"cell": {"a": 7.916, "c": 5.412}, "sites": [["Ta", "4d", "1/3", "2/3", 0], ["Ta", "6g", 0.2797, 0, 0.25], ["Ga", "2b", 0, 0, 0], ["Ga", "6g", 0.614, 0, 0.25]], "relaxed_in": "r²SCAN", "starting_structure": "a guess, made by putting other elements into another crystal's structure, and relaxing or resizing it with learned potentials"}, "values": {"mean_charges_e": {"Ta": 0.71, "Ga": -0.89}, "charges_of_unlike_sites_e": {"Ta1": 0.57, "Ta2": 0.8}, "mean_basin_volumes_Å3": {"Ta": 16.1, "Ga": 16.5}}, "ground_state": {"method": "r²SCAN", "program": "our DFT code", "energy_above_hull_meV_per_atom": 34, "magnetic_order": "none"}, "run_times": {"this_property": ["Our DFT code, r²SCAN single point with Bader charges (18 atoms, 441 k-points): 23 s on 16 vCPUs (AMD EPYC)."]}}